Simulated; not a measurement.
{"formula": "Pd6Al2P", "space_group": "P-62m", "property": "orbital make-up of the electronic states", "method": {"name": "r²SCAN, with Löwdin's projections of the states", "program": "our DFT code", "known_error": "In our tests on 61 crystals, our DFT code and VASP agreed within 0.05 eV on a centre and 1 point on a share nine times in ten, but another choice of orbitals often changes a share by 10 to 60% of itself, and typically moves a centre by 0.1 eV, or by 0.3 for an early metal's d and 0.7 for a metal's p."}, "notes": ["Our DFT code projects the states on free atoms' orbitals, made orthogonal by Löwdin's method, and our own script averages over energy, so counts and shares are approximate.", "A shell's centre is the mean energy of the middle 80% of its filled states, over all its element's atoms, and its marks are the means around their 10% and 90% points. Its count includes its share of the bonds, so a formally empty shell has one too.", "Energies are from the Fermi level, and states are counted down to −12 eV, or −17 for Al 3p and P 3p. A shell may have gaps between its marks, so its centre is a mean and needn't be a level. Weight in a distant band can pull a mark far out, and the centre too.", "Densities of states are of both spins, and are converged to about 5%, except beside narrow peaks and in dips. Those at the Fermi level are averaged over about 0.1 eV, so beside a steep edge they take in its tail.", "The rest of the states lies in shells that aren't named, such as most elements' outer s, or in no orbital, as between the atoms. Most metals' empty p shells aren't projected on, so their neighbours' counts and shares take in part of that weight."], "structure": {"cell": {"a": 6.72, "c": 3.313}, "sites": [["Pd", "3f", 0.2556, 0, 0], ["Pd", "3g", 0.601, 0, 0.5], ["Al", "2c", "1/3", "2/3", 0], ["P", "1b", 0, 0, 0.5]], "relaxed_in": "r²SCAN", "starting_structure": "a guess, made by putting other elements into another crystal's structure, and relaxing or resizing it with learned potentials"}, "values": {"filled_shells": {"Pd 4d": {"electrons_per_atom": 9.3, "centre_eV": -3.21, "lower_mark_eV": -5.4, "upper_mark_eV": -1.5}, "Al 3p": {"electrons_per_atom": 2.1, "centre_eV": -3.58, "lower_mark_eV": -6.4, "upper_mark_eV": -0.6}, "P 3p": {"electrons_per_atom": 3.5, "centre_eV": -5.28, "lower_mark_eV": -7.3, "upper_mark_eV": -0.8}}, "states_at_the_fermi_level_per_eV_per_atom": 0.32, "mean_states_per_eV_per_atom_in_ranges_from_the_fermi_level": {"−1.5 to 0 eV": 0.59, "−0.3 to 0 eV": 0.37, "0 to 0.3 eV": 0.22, "0 to 1.5 eV": 0.17}, "shares_at_the_fermi_level_percent": {"Pd 4d": 42, "Al 3p": 23, "P 3p": 15, "the rest": 20}, "states_at_the_fermi_level_per_eV_per_atom_of_its_element": {"Pd 4d": 0.2, "Al 3p": 0.32, "P 3p": 0.44}}, "ground_state": {"method": "r²SCAN", "program": "our DFT code", "energy_above_hull_meV_per_atom": 6, "magnetic_order": "none"}, "notes_on_the_results": {"notes": ["Within 1.5 eV of the Fermi level the density of states, per eV and atom and averaged over about 0.1 eV, is highest (1.40) at the lower end of that range. Within 1.5 eV of the Fermi level it is lowest (0.13) at +0.95 eV."]}, "run_times": {"this_property": ["Our DFT code, r²SCAN single point with density of states (9 atoms, 396 k-points, 2,420-point k-mesh for the density of states): 71 s on 4 vCPUs (AMD EPYC)."]}}